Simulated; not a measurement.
{"material": "I4₁/a SrMoO₄(101) on P-3m1 Ag₂BaS₂(10-11)", "family": "junctions of semiconductors and insulators", "design": {"substrate": "Ag2BaS2", "film": "SrMoO4", "fit": 1}, "method": "One abrupt interface between two stoichiometric slabs in vacuum, at 0 K, with the film strained to the substrate. Indices are on the axes of each space group's standard setting. Each crystal was relaxed beforehand in r²SCAN+rVV10 in VASP. The learned potential PET-MAD ranked its faces and endings, and with D3 chose the arrangement, and but for magnetic metals and some other magnets set the film's thinning and inner displacements and each slab's far face, which DFT holds as they are. r²SCAN+rVV10 in our DFT code (PAW, 480 eV, dipole correction) relaxed up to 6 Å on each side of the interface, and the same atoms of each slab alone, for up to three pairs of endings. The values are those of the pair with the highest work of separation less the cost of its two cuts, which is the potential's less what the bare slabs gain in DFT. Band edges are those of the unstrained bulk crystals in HSE06, plus any spin–orbit shift from r²SCAN in VASP, lined up by the atoms' potentials in each slab's middle, and followed to the interface along any field there.", "check_against_measurements": {"summary": "The valence offsets were compared with published measurements on 103 pairs, whatever face was measured, and the conduction offsets on 40, many of them derived from measured gaps. They were 0.91 and 0.93 eV off (root mean square). Half of the valence offsets were within 0.38 eV, but 19 missed by over 1 eV, and the worst by 3.9 eV. Sorted afterwards, those with a face that is said to be made neutral by a partly filled plane, or with a warning of a field, did no better than predicting no change, and those with a gap of over 6 eV were about 1.2 eV off. The work and the dipole are unchecked. About a fifth of the library was added after this comparison: most of its magnets, ordered alloys and semimetals, every crystal of over 24 atoms, and those with Pr, Nd or a noble gas.", "properties": {"valence offset": {"bar": "missed, with a mean error in a change of 0.92 eV, against a bar of 0.35 and 1.76 for predicting no change", "least_change_taken_as_resolved": "0.95 eV"}, "conduction offset": {"bar": "missed, with a mean error in a change of 0.70 eV, against a bar of 0.35 and 1.42 for predicting no change", "least_change_taken_as_resolved": "0.95 eV"}}}, "known_limit": "Our DFT code often warns that a k-mesh, which is shifted off Γ, lacks the crystal's symmetry. For 107 bulk crystals with that warning, the HSE06 gaps were within 0.1 eV of VASP's. Its effect on the slabs is untested.", "warnings": ["Nothing tests how far the two crystals would react in time, or whether this interface could be grown. Other faces, endings or oxygen contents can give very different values."], "caution": "Some of these results are doubtful; see the notes after them.", "substrate": {"formula": "Ag2BaS2", "space_group": "P-3m1", "lattice_lengths_A": [4.353, 4.353, 7.203], "face": "(10-11)", "cells_in_the_ending": 1, "outer_planes_before_relaxing": "Ag, BaS at 0.8 Å, S at 1.2 Å, Ag at 1.9 Å", "on_the_relaxed_bare_face": "each element's outermost atom lies at a depth of 0.0 Å for S, 0.2 Å for Ag and 0.3 Å for Ba", "hse06_gap_eV": 1.99, "r2scan_rvv10_gap_without_spin_orbit_coupling_eV": 1.36, "spin_orbit_coupling_included": true, "bare_ionisation_energy_eV": 4.83, "bare_electron_affinity_eV": 2.85}, "film": {"formula": "SrMoO4", "space_group": "I4_1/a", "lattice_lengths_A": [5.392, 5.392, 11.893], "face": "(101)", "cells_in_the_ending": 1, "outer_planes_before_relaxing": "SrO, O at 0.5 Å, O at 0.9 Å, MoO at 1.4 Å", "on_the_relaxed_bare_face": "each element's outermost atom lies at a depth of 0.0 Å for O, 0.3 Å for Sr and 1.1 Å for Mo", "note": "The lattice lengths are the unstrained crystal's, and the bare levels the strained film's.", "hse06_gap_eV": 5.18, "r2scan_rvv10_gap_without_spin_orbit_coupling_eV": 4.1, "spin_orbit_coupling_included": true, "bare_ionisation_energy_eV": 6.74, "bare_electron_affinity_eV": 1.55}, "fit": "3 cells of SrMoO₄(101) on 3 of Ag₂BaS₂(10-11), with [1-3-1] along [1-10-1], in 106.2 Å² and 249 atoms; the film is strained by +0.5% and +0.0% in the plane and +0.0% along its normal", "values": {"valence_offset_eV": -2.76, "conduction_offset_eV": 0.43, "work_of_separation_J_per_m2": 0.56, "shortest_distance_across_A": 2.54, "interface_dipole_eV": -0.86, "alignment": "straddling (type I), with the lower conduction edge in Ag₂BaS₂ and the higher valence edge in Ag₂BaS₂"}, "standard_errors": {}, "definitions": {"valence_offset_eV": "The film's valence edge less the substrate's.", "conduction_offset_eV": "The film's conduction edge less the substrate's.", "work_of_separation_J_per_m2": "The energy to part the interface into two relaxed slabs, with the film still strained.", "shortest_distance_across_A": "The shortest distance between an atom of the substrate and one of the film.", "interface_dipole_eV": "How far joining raises the film's levels against the substrate's, from where a common vacuum level puts them."}, "search": ["the learned potential PET-MAD, with D3's dispersion, relaxed 32 placings, and has a work of separation of 0.64 J/m² for this one", "Ag₂BaS₂ ends, before relaxing and in one cell of its face, in Ag, BaS at 0.8 Å, S at 1.2 Å, Ag at 1.9 Å", "SrMoO₄ ends, before relaxing and in one cell of its face, in SrO, O at 0.5 Å, O at 0.9 Å, MoO at 1.4 Å"], "other_endings": [], "bonding": "shortest distance across 2.54 Å (O–Ag, the film's atom first); contacts within 1.17 times their covalent radii and 0.7 Å of both atoms' shortest: O–Ba 4.7 per nm² at 2.77–3.19 Å, Sr–S 3.8 per nm² at 2.88–3.32 Å, Sr–Ba 0.9 per nm² at 3.41 Å, Sr–Ag 0.9 per nm² at 3.57 Å, Mo–Ba 0.9 per nm² at 3.73 Å", "structure": {"cell_A": [[-6.529, -8.13, 0.0], [6.529, -8.13, 0.0], [0.0, 0.0, 56.0]], "symbols": "Ag S Ba S Ag Ag S Ba S Ag Ag S Ba S Ag Ag S Ba S Ag Ag S Ba S Ag Ag S Ba S Ag Ag S Ba S Ag Ag S Ba S Ag Ag S Ba S Ag Ag S Ba S Ag Ag S Ba S Ag Ag S Ba S Ag Ag S Ba S Ag Ag S Ba S Ag Ag S Ba S Ag Ag S Ba S Ag Ag S Ba S Ag Ag S Ba S Ag Ag S Ba S Ag Ag S Ba S Ag Ag S Ba S Ag Sr O O O Mo O O Mo O O O Sr Sr O O O Mo O O Mo O O O Sr Sr O O O Mo O O Mo O O O Sr Sr O O O Mo O O Mo O O O Sr Sr O O O Mo O O Mo O O O Sr Sr O O O Mo O O Mo O O O Sr Sr O O O Mo O O Mo O O O Sr Sr O O O Mo O O Mo O O O Sr Sr O O O Mo O O Mo O O O Sr Sr O O O Mo O O Mo O O O Sr Sr O O O Mo O O Mo O O O Sr Sr O O O Mo O O Mo O O O Sr", "substrate_atoms": 105, "positions_from_the_learned_potential_A": [[-2.18, -5.76, 7.53], [-0.0, -4.48, 7.34], [4.35, -10.46, 7.61], [-0.0, -0.15, 7.97], [-0.0, -7.04, 8.86], [-0.0, -4.16, 9.95], [-2.18, -2.82, 10.73], [-0.0, -0.63, 11.06], [-0.0, -6.5, 11.36], [-2.18, -5.17, 12.03], [4.35, -10.56, 13.43], [0.0, -1.08, 14.14], [0.0, -6.99, 14.4], [-2.18, -4.78, 14.65], [0.0, -3.42, 15.37], [-0.0, -0.68, 16.77], [0.0, -7.46, 17.48], [-2.18, -5.24, 17.74], [-0.0, -3.03, 17.99], [4.35, -9.81, 18.71], [-0.0, -7.06, 20.11], [-2.18, -5.71, 20.82], [0.0, -3.5, 21.08], [4.35, -9.41, 21.33], [-2.18, -8.06, 22.05], [-2.18, -5.32, 23.45], [0.02, -3.93, 24.12], [4.38, -9.83, 24.47], [-2.21, -7.67, 24.69], [0.04, -6.38, 25.3], [0.19, -3.37, 26.75], [4.38, -10.42, 27.49], [-2.18, -7.93, 27.89], [0.0, -5.91, 27.82], [-2.14, -4.87, 26.66], [2.18, -5.76, 7.53], [-2.18, -12.61, 7.34], [-4.35, -10.46, 7.61], [-2.18, -8.28, 7.97], [4.35, -7.04, 8.86], [-2.18, -12.29, 9.95], [2.18, -2.82, 10.73], [-2.18, -8.76, 11.06], [4.35, -6.5, 11.36], [2.18, -5.17, 12.03], [-4.35, -10.56, 13.43], [-2.18, -9.21, 14.14], [4.35, -6.99, 14.4], [2.18, -4.78, 14.65], [-2.18, -11.55, 15.37], [-2.18, -8.81, 16.77], [4.35, -7.46, 17.48], [2.18, -5.24, 17.74], [-2.18, -11.16, 17.99], [-4.35, -9.81, 18.71], [4.35, -7.06, 20.11], [2.18, -5.71, 20.82], [-2.18, -11.63, 21.08], [-4.35, -9.41, 21.33], [2.18, -8.06, 22.05], [2.18, -5.32, 23.45], [-2.18, -12.13, 24.07], [-4.35, -9.85, 24.47], [2.17, -7.71, 24.71], [4.36, -6.43, 25.35], [-2.18, -11.64, 26.54], [-4.17, -10.38, 27.61], [2.04, -8.34, 28.05], [4.39, -6.24, 27.9], [2.3, -4.83, 27.98], [-0.0, -13.89, 7.53], [2.18, -12.61, 7.34], [-0.0, -10.46, 7.61], [2.17, -8.28, 7.97], [-4.35, -7.04, 8.86], [2.18, -12.29, 9.95], [-0.0, -10.95, 10.73], [2.17, -8.76, 11.06], [-4.35, -6.5, 11.36], [0.0, -13.3, 12.03], [-0.0, -10.56, 13.43], [2.18, -9.21, 14.14], [-4.35, -6.99, 14.4], [-0.0, -12.9, 14.65], [2.18, -11.55, 15.37], [2.18, -8.81, 16.77], [-4.35, -7.46, 17.48], [0.0, -13.37, 17.74], [2.18, -11.16, 17.99], [0.0, -9.81, 18.71], [-4.35, -7.06, 20.11], [0.0, -13.84, 20.82], [2.18, -11.63, 21.08], [-0.0, -9.41, 21.33], [0.0, -16.19, 22.05], [-0.0, -13.44, 23.45], [2.18, -12.06, 24.1], [-0.02, -9.86, 24.4], [0.04, -15.81, 24.7], [-4.42, -6.34, 25.43], [1.99, -11.55, 26.67], [-0.17, -10.36, 27.45], [0.14, -0.26, 28.49], [-4.29, -5.75, 27.98], [-0.12, -12.88, 28.13], [2.48, -4.19, 48.35], [-2.16, -8.5, 48.66], [0.13, -4.74, 48.29], [1.18, -7.51, 47.75], [-1.33, -4.13, 47.52], [-2.4, -5.53, 47.19], [2.65, -5.56, 46.37], [1.43, -6.85, 46.15], [-0.95, -8.74, 45.97], [0.01, -6.08, 45.42], [2.0, -2.76, 45.12], [-2.36, -6.84, 44.94], [0.31, -4.14, 43.75], [2.41, -5.6, 43.61], [-2.08, -4.86, 43.27], [-1.14, -7.6, 42.85], [3.01, -6.86, 42.51], [1.85, -2.76, 42.23], [0.36, -5.53, 41.56], [-0.8, -6.84, 41.28], [3.35, -6.1, 40.94], [-2.24, -6.13, 40.52], [-0.2, -8.1, 40.18], [1.9, -4.14, 40.04], [-1.91, -4.14, 38.84], [0.18, -5.6, 38.7], [-4.31, -10.28, 38.36], [3.16, -4.89, 37.94], [0.79, -6.86, 37.6], [-0.37, -8.18, 37.32], [-1.87, -5.53, 36.65], [-3.03, -12.26, 36.37], [1.12, -6.1, 36.03], [2.06, -3.42, 35.61], [-2.43, -8.11, 35.28], [-0.34, -4.14, 35.15], [2.29, -6.89, 33.97], [-2.01, -5.59, 33.78], [-0.06, -7.72, 33.33], [0.8, -5.02, 33.01], [-1.47, -6.85, 32.65], [3.83, -5.37, 32.75], [-4.22, -10.96, 31.89], [1.19, -4.17, 31.5], [-1.18, -6.11, 31.09], [-0.19, -3.48, 30.67], [2.09, -5.23, 30.42], [-2.53, -9.96, 30.58], [2.48, -9.6, 48.35], [4.37, -5.79, 48.66], [0.13, -10.16, 48.29], [1.18, -12.93, 47.75], [-1.33, -9.55, 47.52], [-2.4, -10.95, 47.19], [2.65, -10.98, 46.37], [1.43, -12.27, 46.15], [-0.95, -14.16, 45.97], [0.01, -11.5, 45.42], [2.0, -8.18, 45.12], [-2.36, -12.26, 44.94], [0.31, -9.56, 43.75], [2.41, -11.02, 43.61], [-2.08, -10.28, 43.27], [-1.14, -13.02, 42.85], [3.01, -12.28, 42.51], [1.85, -8.18, 42.23], [0.36, -10.95, 41.56], [-0.8, -12.26, 41.28], [3.35, -11.52, 40.94], [-2.24, -11.55, 40.52], [-0.2, -13.52, 40.18], [1.9, -9.56, 40.04], [-1.91, -9.56, 38.84], [0.18, -11.02, 38.7], [2.22, -7.57, 38.36], [3.16, -10.31, 37.94], [0.79, -12.28, 37.6], [-0.37, -13.59, 37.32], [-1.87, -10.95, 36.65], [3.5, -9.55, 36.37], [1.12, -11.52, 36.03], [2.06, -8.84, 35.61], [4.13, -5.4, 35.31], [-0.31, -9.55, 35.16], [2.42, -12.28, 33.92], [-1.92, -10.81, 33.67], [0.02, -13.06, 33.57], [0.95, -10.4, 32.85], [-1.4, -12.3, 32.85], [3.86, -10.84, 32.34], [2.29, -8.06, 31.56], [1.22, -9.48, 31.35], [-1.15, -11.94, 31.15], [-0.28, -8.95, 30.56], [2.05, -10.42, 30.11], [4.19, -6.63, 30.77], [-4.05, -6.9, 48.35], [-2.16, -3.08, 48.66], [0.13, -15.58, 48.29], [1.18, -2.09, 47.75], [5.2, -6.84, 47.52], [4.12, -8.24, 47.19], [-3.88, -8.27, 46.37], [-5.09, -9.56, 46.15], [-0.95, -3.32, 45.97], [0.01, -0.67, 45.42], [2.0, -13.6, 45.12], [4.17, -9.55, 44.94], [0.31, -14.98, 43.75], [-4.12, -8.31, 43.61], [4.45, -7.57, 43.27], [-1.14, -2.18, 42.85], [-3.52, -9.57, 42.51], [1.85, -13.59, 42.23], [-6.17, -8.24, 41.56], [-0.8, -1.42, 41.28], [-3.18, -8.81, 40.94], [4.29, -8.84, 40.52], [-0.2, -2.68, 40.18], [-4.63, -6.85, 40.04], [4.62, -6.85, 38.84], [-6.35, -8.31, 38.7], [2.22, -12.99, 38.36], [-3.37, -7.6, 37.94], [0.79, -1.44, 37.6], [-0.37, -2.76, 37.32], [4.66, -8.24, 36.65], [-3.03, -6.84, 36.37], [-5.41, -8.81, 36.03], [-4.46, -6.13, 35.61], [4.1, -10.79, 35.24], [-0.31, -15.03, 35.14], [-4.15, -9.55, 34.0], [4.52, -8.21, 33.52], [-0.05, -2.18, 33.39], [-5.46, -7.66, 32.9], [5.09, -9.59, 32.55], [-2.75, -8.08, 32.36], [-3.98, -5.48, 31.63], [-4.91, -6.97, 31.36], [5.38, -8.91, 30.93], [0.14, -14.62, 30.53], [-4.23, -8.14, 30.15], [-2.54, -4.03, 30.11]], "relaxed_positions_A": [[-2.18, -5.76, 7.53], [-0.0, -4.48, 7.34], [4.35, -10.46, 7.61], [-0.0, -0.15, 7.97], [-0.0, -7.04, 8.86], [-0.0, -4.16, 9.95], [-2.18, -2.82, 10.73], [-0.0, -0.63, 11.06], [-0.0, -6.5, 11.36], [-2.18, -5.17, 12.03], [4.35, -10.56, 13.43], [0.0, -1.08, 14.14], [0.0, -6.99, 14.4], [-2.18, -4.78, 14.65], [0.0, -3.42, 15.37], [0.0, -0.68, 16.77], [0.0, -7.46, 17.48], [-2.18, -5.24, 17.74], [0.0, -3.03, 17.99], [4.35, -9.81, 18.71], [0.0, -7.06, 20.11], [-2.18, -5.71, 20.82], [0.0, -3.5, 21.08], [4.35, -9.41, 21.33], [-2.18, -8.06, 22.05], [-2.18, -5.32, 23.45], [0.02, -3.93, 24.15], [4.38, -9.81, 24.45], [-2.2, -7.66, 24.68], [0.04, -6.35, 25.3], [0.17, -3.34, 26.77], [4.37, -10.4, 27.51], [-2.18, -7.92, 27.79], [-0.03, -5.88, 27.85], [-2.15, -4.83, 26.61], [2.18, -5.76, 7.53], [-2.18, -12.61, 7.34], [-4.35, -10.46, 7.61], [-2.18, -8.28, 7.97], [4.35, -7.04, 8.86], [-2.18, -12.29, 9.95], [2.18, -2.82, 10.73], [-2.18, -8.76, 11.06], [4.35, -6.5, 11.36], [2.18, -5.17, 12.03], [-4.35, -10.56, 13.43], [-2.18, -9.21, 14.14], [4.35, -6.99, 14.4], [2.18, -4.78, 14.65], [-2.18, -11.55, 15.37], [-2.18, -8.81, 16.77], [4.35, -7.46, 17.48], [2.18, -5.24, 17.74], [-2.18, -11.16, 17.99], [-4.35, -9.81, 18.71], [4.35, -7.06, 20.11], [2.18, -5.71, 20.82], [-2.18, -11.63, 21.08], [-4.35, -9.41, 21.33], [2.18, -8.06, 22.05], [2.18, -5.32, 23.45], [-2.19, -12.12, 24.09], [-4.36, -9.84, 24.44], [2.16, -7.71, 24.72], [4.35, -6.38, 25.32], [-2.18, -11.62, 26.55], [-4.17, -10.37, 27.64], [2.04, -8.3, 27.94], [4.38, -6.2, 27.91], [2.27, -4.82, 27.93], [-0.0, -13.89, 7.53], [2.18, -12.61, 7.34], [-0.0, -10.46, 7.61], [2.17, -8.28, 7.97], [-4.35, -7.04, 8.86], [2.18, -12.29, 9.95], [-0.0, -10.95, 10.73], [2.17, -8.76, 11.06], [-4.35, -6.5, 11.36], [0.0, -13.3, 12.03], [0.0, -10.56, 13.43], [2.18, -9.21, 14.14], [-4.35, -6.99, 14.4], [0.0, -12.9, 14.65], [2.18, -11.55, 15.37], [2.18, -8.81, 16.77], [-4.35, -7.46, 17.48], [0.0, -13.37, 17.74], [2.18, -11.16, 17.99], [0.0, -9.81, 18.71], [-4.35, -7.06, 20.11], [0.0, -13.84, 20.82], [2.18, -11.63, 21.08], [0.0, -9.41, 21.33], [0.0, -16.19, 22.05], [0.0, -13.44, 23.45], [2.18, -12.05, 24.12], [-0.02, -9.85, 24.38], [0.03, -15.8, 24.75], [-4.42, -6.31, 25.4], [1.99, -11.54, 26.68], [-0.17, -10.34, 27.48], [0.15, -0.2, 28.4], [-4.28, -5.75, 27.99], [-0.11, -12.87, 28.09], [2.49, -4.2, 48.35], [-2.15, -8.51, 48.65], [0.13, -4.75, 48.28], [1.19, -7.52, 47.75], [-1.32, -4.15, 47.52], [-2.4, -5.55, 47.19], [2.66, -5.58, 46.37], [1.44, -6.86, 46.15], [-0.94, -8.75, 45.97], [0.02, -6.1, 45.42], [2.01, -2.78, 45.11], [-2.35, -6.86, 44.94], [0.32, -4.15, 43.75], [2.42, -5.61, 43.61], [-2.07, -4.88, 43.27], [-1.13, -7.62, 42.84], [3.02, -6.87, 42.51], [1.86, -2.77, 42.23], [0.37, -5.54, 41.56], [-0.79, -6.86, 41.27], [3.36, -6.11, 40.94], [-2.23, -6.14, 40.52], [-0.19, -8.11, 40.17], [1.91, -4.16, 40.04], [-1.9, -4.15, 38.84], [0.19, -5.61, 38.7], [-4.3, -10.3, 38.36], [3.17, -4.91, 37.93], [0.79, -6.87, 37.6], [-0.36, -8.19, 37.32], [-1.86, -5.54, 36.65], [-3.02, -12.28, 36.36], [1.13, -6.11, 36.03], [2.07, -3.43, 35.61], [-2.42, -8.13, 35.29], [-0.34, -4.16, 35.12], [2.29, -6.91, 33.94], [-2.01, -5.61, 33.79], [-0.05, -7.72, 33.36], [0.83, -5.02, 33.04], [-1.47, -6.87, 32.66], [3.85, -5.39, 32.73], [-4.18, -10.96, 31.87], [1.2, -4.17, 31.52], [-1.16, -6.12, 31.12], [-0.2, -3.48, 30.72], [2.07, -5.24, 30.43], [-2.54, -9.97, 30.5], [2.49, -9.62, 48.35], [4.38, -5.8, 48.65], [0.13, -10.17, 48.28], [1.19, -12.94, 47.75], [-1.32, -9.57, 47.52], [-2.4, -10.97, 47.19], [2.66, -11.0, 46.37], [1.44, -12.28, 46.15], [-0.94, -14.17, 45.97], [0.02, -11.52, 45.42], [2.01, -8.19, 45.11], [-2.35, -12.28, 44.94], [0.32, -9.57, 43.75], [2.42, -11.03, 43.61], [-2.07, -10.3, 43.27], [-1.13, -13.04, 42.84], [3.02, -12.29, 42.51], [1.86, -8.19, 42.23], [0.37, -10.96, 41.56], [-0.79, -12.28, 41.27], [3.36, -11.53, 40.94], [-2.23, -11.56, 40.52], [-0.19, -13.53, 40.17], [1.91, -9.58, 40.04], [-1.9, -9.57, 38.84], [0.19, -11.03, 38.7], [2.23, -7.59, 38.36], [3.17, -10.33, 37.93], [0.79, -12.29, 37.6], [-0.36, -13.61, 37.32], [-1.86, -10.96, 36.65], [3.51, -9.57, 36.36], [1.13, -11.53, 36.03], [2.07, -8.85, 35.61], [4.14, -5.41, 35.31], [-0.3, -9.56, 35.13], [2.42, -12.29, 33.88], [-1.94, -10.85, 33.72], [0.03, -13.07, 33.56], [0.95, -10.41, 32.89], [-1.4, -12.3, 32.85], [3.87, -10.85, 32.34], [2.3, -8.08, 31.59], [1.22, -9.5, 31.37], [-1.15, -11.91, 31.16], [-0.29, -8.96, 30.62], [2.03, -10.46, 30.15], [4.17, -6.64, 30.74], [-4.04, -6.91, 48.35], [-2.15, -3.09, 48.65], [0.13, -15.59, 48.28], [1.19, -2.1, 47.75], [5.2, -6.86, 47.52], [4.13, -8.26, 47.19], [-3.87, -8.29, 46.37], [-5.09, -9.57, 46.15], [-0.94, -3.33, 45.97], [0.02, -0.68, 45.42], [2.01, -13.61, 45.11], [4.18, -9.57, 44.94], [0.32, -14.99, 43.75], [-4.11, -8.32, 43.61], [4.45, -7.59, 43.27], [-1.13, -2.2, 42.84], [-3.51, -9.58, 42.51], [1.86, -13.61, 42.23], [-6.16, -8.25, 41.56], [-0.79, -1.44, 41.27], [-3.17, -8.82, 40.94], [4.3, -8.85, 40.52], [-0.19, -2.69, 40.17], [-4.62, -6.87, 40.04], [4.62, -6.86, 38.84], [-6.34, -8.32, 38.7], [2.23, -13.0, 38.36], [-3.36, -7.62, 37.93], [0.79, -1.45, 37.6], [-0.36, -2.77, 37.32], [4.67, -8.25, 36.65], [-3.02, -6.86, 36.36], [-5.4, -8.82, 36.03], [-4.46, -6.14, 35.61], [4.1, -10.81, 35.26], [-0.31, -15.04, 35.1], [-4.14, -9.56, 33.97], [4.52, -8.24, 33.55], [-0.03, -2.2, 33.39], [-5.47, -7.67, 32.92], [5.11, -9.6, 32.55], [-2.73, -8.11, 32.38], [-3.98, -5.5, 31.63], [-4.94, -6.97, 31.37], [5.4, -8.91, 30.94], [0.11, -14.59, 30.56], [-4.27, -8.15, 30.18], [-2.53, -4.05, 30.07]], "largest_force_eV_per_A": 0.055}, "notes_on_the_results": {"warnings": ["The joined cell has rearranged, moving an atom of Ag in Ag₂BaS₂ by 2.1 Å, and another search could end elsewhere."]}, "run_times": ["structure search with the learned potential PET-MAD and D3 (249 atoms): 480 s on 16 vCPUs (Intel Xeon).", "r²SCAN+rVV10 potentials and edges of a bulk crystal in our DFT code, 2 runs (5 to 12 atoms): 6 to 10 s each on 16 vCPUs (AMD EPYC, Intel Xeon).", "HSE06 band edges of a bulk crystal in our DFT code, 2 runs (5 to 12 atoms): 7 to 11 s each on 16 vCPUs (AMD EPYC).", "r²SCAN+rVV10 relaxation of a slab in our DFT code, 3 runs (105 to 249 atoms): 128 to 1,274 s each on 16 vCPUs (Intel Xeon).", "r²SCAN+rVV10 single point of a slab in our DFT code, 3 runs (105 to 249 atoms): 77 to 622 s each on 16 vCPUs (Intel Xeon)."]}